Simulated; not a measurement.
{"property": "segregation of a dopant, solute or vacancy to a planar fault", "host": "ZrN", "host_structure": "rock-salt", "fault": "coherent twin boundary through the cations on (1 1 1)", "guest": "F on a site of N", "series": ["Guests on sites of N at the coherent twin boundary through the cations on (1 1 1) in rock-salt ZrN"], "definition": "A segregation energy is that of the cell with the guest at a site, less that with it at the reference, 9.3 Å from the fault's middle. A negative one means that the fault binds the guest. The crystal is mirrored across the boundary.", "method": "r²SCAN, with plane waves and PAW, in a fixed periodic cell of 252 sites, in which the faults lie 19 Å apart and the guest 9.7 Å from its images. The learned potential PET-MAD, which knows no charge, relaxed 12 starts, with the guest or its neighbours pushed off each site. r²SCAN relaxed every atom, from each ideal site, keeping each start's symmetry. The plane waves faded out smoothly about a cutoff of 570 eV, with Gaussian smearing of 0.2 eV, and energies are taken to zero width. It was relaxed on 3×3×1 k-points, and its energy is on 8×8×2. The DFT code's search for lower electronic states ran on each final structure, on the coarser mesh, and included magnetic ones. PBEsol and RPBE repeated the main sites as single points on r²SCAN's structures, at 510 and 510 eV. The structures were scaled by 0.993 for PBEsol and 1.007 for RPBE, which brings the pure host to that functional's own volume. There is no spin–orbit coupling, and no vibration or temperature. Neighbours are listed out to 2.80 Å, or to 1.22 times the nearest one's distance if that is more.", "known_errors": "These segregation energies haven't been checked against measurements. Wider or longer cells, or denser k-meshes, moved the energies of ten substitutional solutes in nonmagnetic elemental metals by 0.005 eV (5%) on average, and at most by 0.02. Larger cells weren't tried in compounds. A search with three times the starts and no symmetry changed one of 13 cases drawn at random, none of them an interstitial, by over 0.01 eV. That was Ni in TiN, by 0.06, which can leave its site in several directions. A metal's expansion is an estimate, corrected by the finer mesh's stress and a guessed stiffness, and can differ by 0.05 Å from its relaxed structure's.", "doubts": ["Some of these results are doubtful; see the notes after them."], "segregation_energy_on_the_site_nearest_the_fault's_middle_eV": {"r2SCAN": 0.048, "PBEsol": 0.033, "RPBE": 0.069}, "agreement": "The methods agree on the sign. They span 0.036, or 72% of their mean size.", "lowest_site_near_the_fault": {"height_ang": -3.99, "segregation_energy_eV": {"r2SCAN": 0.018, "PBEsol": 0.033, "RPBE": 0.015}}, "sites": [{"height_ang": -1.4, "segregation_energy_eV": {"r2SCAN": 0.048, "PBEsol": 0.033, "RPBE": 0.069}, "r2SCAN": {"without_the_guest": {"neighbours_ang": "3 Zr at 2.266, 3 Zr at 2.339", "bader_charge_e": -1.92}, "neighbours_ang": "3 Zr at 2.403, 3 Zr at 2.514, 1 N at 2.807", "move_off_the_site_ang": 0.09, "bader_charge_e": -0.92, "segregation_on_the_coarser_mesh_eV": -0.024}}, {"height_ang": -3.99, "segregation_energy_eV": {"r2SCAN": 0.018, "PBEsol": 0.033, "RPBE": 0.015}, "r2SCAN": {"without_the_guest": {"neighbours_ang": "3 Zr at 2.285, 3 Zr at 2.311", "bader_charge_e": -1.97}, "neighbours_ang": "3 Zr at 2.454, 3 Zr at 2.507", "move_off_the_site_ang": 0.03, "bader_charge_e": -0.93, "segregation_on_the_coarser_mesh_eV": -0.046}}, {"height_ang": -6.66, "segregation_energy_eV": {"r2SCAN": 0.182}, "r2SCAN": {"without_the_guest": {"neighbours_ang": "6 Zr at 2.288", "bader_charge_e": -1.98}, "neighbours_ang": "3 Zr at 2.458, 3 Zr at 2.483", "move_off_the_site_ang": 0.02, "bader_charge_e": -0.94, "segregation_on_the_coarser_mesh_eV": 0.088}}, {"height_ang": -9.3, "role": "the reference", "stands_at_eV": 0.0, "r2SCAN": {"without_the_guest": {"neighbours_ang": "6 Zr at 2.297", "bader_charge_e": -1.98}, "neighbours_ang": "6 Zr at 2.478", "move_off_the_site_ang": 0.0, "bader_charge_e": -0.93}}], "change_in_the_fault's_energy_for_each_percent_of_those_sites_mJ_per_m2": {"about": "It's an estimate for dilute guests spread at random, with no segregation. One part sums the energies on the 4 atomic planes of N nearest the fault, and is uncertain by about 12.8, from the reference alone. The other is from the fault's own stress, as each per cent changes the lattice by +0.058%, taken as alike along all axes.", "r2SCAN": 5.4, "its_parts": {"from_the_sites": 2.3, "from_the_lattice": 3.1}}, "relaxation_volume_at_the_reference_from_the_cell's_pressure_r2SCAN_ang3": 4.2, "clean_fault_r2SCAN": {"energy_mJ_per_m2": 43.8, "expansion_along_the_normal_ang": 0.08, "volume_for_each_site_ang3": 12.1}, "perfect_crystal_r2SCAN": {"space_group": "Fm-3m (225)", "unstrained_cell_to_which_the_indices_refer": {"a_ang": 4.586, "b_ang": 4.586, "c_ang": 4.586, "alpha": 90.0, "beta": 90.0, "gamma": 90.0}, "bulk_modulus_at_fixed_shape_and_sites_GPa": 262}, "structures_r2SCAN": {"about": "The atoms are those nearest the guest, in Å from it, with z along the fault's normal.", "cell_ang": [[9.729, 0.0, 0.0], [-4.864, 8.425, 0.0], [0.0, 0.0, 37.212]], "at_a_height_of_-1.4_ang": ["F 0.000 0.000 0.000", "Zr 1.746 -1.008 -1.308", "Zr 0.000 2.016 -1.308", "Zr -1.746 -1.008 -1.308", "Zr 1.698 0.980 1.573", "Zr 0.000 -1.961 1.573", "Zr -1.698 0.980 1.573", "N 0.000 0.000 2.807", "N 1.616 0.933 -2.491", "N 0.000 -1.866 -2.491", "N -1.616 0.933 -2.491", "N 1.610 2.781 0.105", "N -1.604 -2.785 0.105", "N 3.213 0.003 0.105", "N 1.604 -2.785 0.105", "N -3.213 0.003 0.105", "N -1.610 2.781 0.105", "Zr 0.000 0.000 -3.841", "Zr 3.232 1.866 -1.191", "Zr 0.000 -3.732 -1.191", "Zr -3.232 1.866 -1.191", "Zr 3.237 -1.869 1.493", "Zr 0.000 3.738 1.493", "Zr -3.237 -1.869 1.493"], "at_the_reference": ["F 0.000 0.000 0.000", "Zr 1.747 1.008 1.439", "Zr 0.000 -2.017 1.439", "Zr 1.747 -1.008 -1.439", "Zr -1.747 1.008 1.439", "Zr 0.000 2.017 -1.439", "Zr -1.747 -1.008 -1.439", "N 1.598 2.768 0.000", "N -1.598 -2.768 0.000", "N 3.196 0.000 0.000", "N 1.598 -2.768 0.000", "N -3.196 0.000 0.000", "N -1.598 2.768 0.000", "N 1.610 0.930 -2.620", "N 1.610 -0.930 2.620", "N 0.000 -1.859 -2.620", "N 0.000 1.859 2.620", "N -1.610 0.930 -2.620", "N -1.610 -0.930 2.620", "Zr 0.000 0.000 3.959", "Zr 0.000 0.000 -3.959", "Zr 3.243 1.872 -1.333", "Zr 0.000 -3.745 -1.333", "Zr -3.243 1.872 -1.333", "Zr 3.243 -1.872 1.333", "Zr 0.000 3.745 1.333", "Zr -3.243 -1.872 1.333"]}, "notes_on_the_results": {"doubts": ["The two farthest sites differ by 0.182 eV, or 379% of the largest energy near the fault, so the reference is that uncertain."]}, "run_times": ["r²SCAN relaxation of the perfect crystal, in the DFT code (2 atoms): 22 s on 8 vCPUs (AMD EPYC).", "a search of a boundary's structures on the learned potential PET-MAD (28 atoms): 44 s on 16 vCPUs (Intel Xeon).", "r²SCAN relaxation of a fault, with single points of it and of the perfect crystal, in the DFT code (28 atoms): 509 s on 16 vCPUs (AMD EPYC).", "a search of a guest's sites and forms on the learned potential PET-MAD (252 atoms): 120 s on 16 vCPUs (AMD EPYC).", "r²SCAN runs of the wide cell without a guest, in the DFT code, 2 runs (252 atoms): 184 to 936 s each on 16 vCPUs (AMD EPYC).", "r²SCAN relaxation and single point of a guest at one site, in the DFT code, 4 runs (252 atoms): 1,254 to 3,992 s each on 32 vCPUs (AMD EPYC, Intel Xeon).", "PBEsol search for the perfect crystal's volume, in the DFT code (2 atoms): 23 s on 8 vCPUs (Intel Xeon).", "PBEsol single points on r²SCAN's structures, in the DFT code (252 atoms): 767 s on 16 vCPUs (AMD EPYC).", "PBEsol single points on r²SCAN's structures, in the DFT code, 2 runs (252 atoms): 49 to 52 s each on one H100.", "RPBE search for the perfect crystal's volume, in the DFT code (2 atoms): 23 s on 8 vCPUs (Intel Xeon).", "RPBE single points on r²SCAN's structures, in the DFT code (252 atoms): 833 s on 16 vCPUs (AMD EPYC).", "RPBE single points on r²SCAN's structures, in the DFT code, 2 runs (252 atoms): 52 to 53 s each on one H100."]}